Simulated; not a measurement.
{"material": "amorphous Si₃₉La₃₄Mg₂₇ oxide", "family": "silicate, aluminate and oxynitride glasses", "design": {"Al": 0, "Mg": 27, "Sr": 0, "La": 34, "Y": 0, "Sc": 0, "Ta": 0, "Ti": 0, "nitrogen": 0}, "nominal_atomic_percent": {"Si": 15.23, "La": 13.28, "Mg": 10.55, "O": 60.94}, "method": "One small cell of this glass, which a learned potential quenched from the melt. r²SCAN in the DFT code relaxed the atoms without spin, in a cell whose volume the potential had set, and HSE06 was run on the result. A gap lies between a cell's highest filled and lowest empty levels at Γ, so tail and defect states count. The formation energy is from the elements' crystals and O₂ and N₂ molecules, with no correction. The quench is many orders of magnitude faster than any real melt's, and the glass has no hydrogen or pores, so a deposited film may be denser or lighter. This composition may crystallise or unmix when it is really melted.", "check_against_measurements": "None of these values has been checked against measurements.", "atoms_in_the_cell": {"La": 10, "Mg": 9, "O": 48, "Si": 12}, "shows_crystalline_order": false, "formation_energy_ev_per_atom": -3.214, "r2scan_gap_ev": 4.372, "hse06_gap_ev": 5.48, "relaxation": {"converged": true, "steps": 8, "energy_change_ev": -0.107, "largest_force_left_ev_per_angstrom": 0.028}, "structure_from_the_learned_potential": {"cubic_cell_side_angstrom": 10.269, "positions_angstrom": {"La": [[6.923, 0.921, 6.634], [4.624, 7.611, 7.071], [2.505, 7.735, 0.527], [7.186, 2.581, 0.063], [10.141, 3.218, 7.882], [8.845, 3.314, 3.807], [6.185, 8.594, 0.752], [1.458, 10.18, 7.786], [5.144, 2.949, 3.878], [3.533, 3.526, 8.091]], "Mg": [[9.387, 10.137, 10.107], [8.978, 6.198, 0.259], [9.663, 6.005, 5.874], [1.87, 8.027, 4.347], [1.752, 1.514, 0.266], [0.908, 9.993, 2.408], [7.252, 0.359, 2.829], [6.659, 5.496, 2.158], [2.27, 1.809, 5.096]], "O": [[0.355, 4.862, 4.484], [6.463, 8.766, 5.831], [8.504, 7.18, 4.626], [5.239, 3.99, 9.77], [1.131, 0.07, 5.313], [8.555, 6.276, 2.231], [7.817, 0.575, 0.893], [4.485, 6.561, 9.432], [2.722, 9.162, 2.899], [2.652, 3.522, 4.162], [8.517, 7.598, 7.058], [9.422, 4.125, 0.063], [1.737, 3.595, 9.911], [1.943, 2.32, 6.938], [0.996, 9.703, 0.477], [8.747, 8.053, 9.82], [0.798, 6.064, 0.447], [6.278, 5.43, 7.838], [6.46, 8.352, 8.587], [1.064, 7.291, 5.96], [5.701, 1.112, 8.785], [5.665, 3.331, 6.295], [0.891, 4.005, 2.154], [8.785, 9.684, 5.336], [3.842, 0.961, 4.333], [2.947, 5.678, 7.196], [9.443, 1.858, 5.848], [9.84, 0.985, 3.386], [8.085, 4.614, 5.905], [4.635, 7.209, 2.029], [2.545, 5.944, 3.087], [0.32, 5.544, 7.637], [6.877, 5.941, 0.204], [3.86, 7.394, 4.739], [7.029, 3.565, 2.303], [1.92, 7.804, 8.366], [4.213, 9.375, 10.045], [8.535, 9.99, 8.123], [3.103, 1.303, 9.155], [5.227, 0.141, 2.312], [2.646, 1.242, 2.01], [7.069, 1.64, 4.348], [0.176, 1.355, 9.191], [0.143, 8.203, 3.089], [3.921, 9.854, 7.457], [7.653, 3.091, 7.973], [7.746, 8.725, 2.693], [5.244, 5.318, 3.599]], "Si": [[9.881, 0.561, 4.963], [4.328, 0.256, 8.906], [8.05, 8.46, 8.407], [6.925, 4.165, 6.955], [8.894, 7.637, 3.05], [4.134, 6.505, 3.421], [3.668, 0.255, 2.845], [1.573, 6.562, 7.337], [7.975, 8.314, 5.665], [5.697, 5.52, 9.433], [0.699, 4.45, 0.561], [1.642, 4.601, 3.523]]}}, "structure_relaxed_by_dft": {"cubic_cell_side_angstrom": 10.269, "positions_angstrom": {"La": [[6.869, 0.89, 6.65], [4.642, 7.613, 7.102], [2.44, 7.77, 0.517], [7.177, 2.576, 0.072], [10.135, 3.212, 7.871], [8.817, 3.345, 3.787], [6.162, 8.642, 0.752], [1.474, 10.212, 7.717], [5.135, 2.925, 3.86], [3.499, 3.565, 8.097]], "Mg": [[9.413, 10.138, 10.099], [8.966, 6.195, 0.288], [9.673, 6.013, 5.877], [1.887, 7.898, 4.268], [1.778, 1.496, 0.276], [0.933, 10.002, 2.454], [7.327, 0.356, 2.849], [6.615, 5.513, 2.155], [2.259, 1.828, 5.056]], "O": [[0.357, 4.869, 4.494], [6.498, 8.774, 5.829], [8.528, 7.186, 4.645], [5.241, 3.983, 9.77], [1.118, 0.141, 5.219], [8.534, 6.249, 2.265], [7.828, 0.576, 0.888], [4.485, 6.545, 9.412], [2.743, 9.126, 2.89], [2.655, 3.527, 4.144], [8.536, 7.607, 7.082], [9.411, 4.104, 0.097], [1.716, 3.589, 9.916], [1.931, 2.319, 6.915], [0.992, 9.71, 0.51], [8.762, 8.055, 9.832], [0.777, 6.053, 0.461], [6.274, 5.412, 7.831], [6.469, 8.367, 8.602], [1.078, 7.313, 5.94], [5.732, 1.083, 8.86], [5.639, 3.303, 6.323], [0.9, 4.007, 2.167], [8.812, 9.695, 5.365], [3.842, 0.95, 4.347], [2.95, 5.699, 7.172], [9.453, 1.892, 5.809], [9.732, 0.957, 3.342], [8.052, 4.608, 5.888], [4.688, 7.185, 2.043], [2.532, 5.986, 3.131], [0.337, 5.551, 7.628], [6.888, 5.926, 0.197], [3.895, 7.384, 4.762], [7.002, 3.564, 2.3], [1.931, 7.819, 8.349], [4.173, 9.365, 10.024], [8.532, 9.999, 8.15], [3.11, 1.303, 9.15], [5.207, 0.196, 2.291], [2.589, 1.215, 2.064], [7.048, 1.642, 4.363], [0.219, 1.334, 9.142], [0.151, 8.168, 3.06], [4.004, 9.894, 7.432], [7.653, 3.07, 7.961], [7.763, 8.718, 2.694], [5.221, 5.292, 3.613]], "Si": [[9.859, 0.591, 4.925], [4.337, 0.266, 8.914], [8.063, 8.469, 8.431], [6.91, 4.14, 6.951], [8.893, 7.622, 3.057], [4.162, 6.511, 3.438], [3.658, 0.245, 2.861], [1.579, 6.578, 7.316], [8.009, 8.319, 5.687], [5.701, 5.509, 9.438], [0.689, 4.443, 0.572], [1.647, 4.617, 3.536]]}}, "run_times": ["a learned potential's quench at 7 K/ps in LAMMPS, 4 melts to a run, 4 runs (397 to 402 atoms): 3,033 to 3,210 s each on 4 vCPUs (AMD EPYC).", "a learned potential's quench of 6 small cells in LAMMPS (77 atoms): 225 s on 4 vCPUs (AMD EPYC).", "r²SCAN relaxation, 6 runs (77 to 82 atoms): 33 to 97 s each on 16 vCPUs (AMD EPYC, Intel Xeon).", "r²SCAN single point, 6 runs (77 to 82 atoms): 6 to 11 s each on 16 vCPUs (AMD EPYC).", "HSE06 single point, 6 runs (77 to 82 atoms): 14 to 22 s each on 16 vCPUs (AMD EPYC)."]}